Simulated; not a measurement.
{"material": "P2₁3 CoSi(111) on P6₃mc ZnO(10-10)", "family": "metals on semiconductors and insulators", "design": {"substrate": "ZnO", "film": "CoSi", "fit": 1}, "method": "One abrupt interface between two stoichiometric slabs in vacuum, at 0 K, with the film strained to the substrate. Indices are on the axes of each space group's standard setting. Each crystal was relaxed beforehand in r²SCAN+rVV10 in VASP. The learned potential PET-MAD ranked its faces and endings, and with D3 chose the arrangement, and but for magnetic metals and some other magnets set the film's thinning and inner displacements and each slab's far face, which DFT holds as they are. r²SCAN+rVV10 in our DFT code (PAW, 480 eV, dipole correction) relaxed up to 6 Å on each side of the interface, and the same atoms of each slab alone, for up to three pairs of endings. The values are those of the pair with the highest work of separation less the cost of its two cuts, which is the potential's less what the bare slabs gain in DFT. Band edges are those of the unstrained bulk crystals in HSE06, plus any spin–orbit shift from r²SCAN in VASP, lined up by the atoms' potentials in each slab's middle, and followed to the interface along any field there.", "check_against_measurements": {"summary": "The barriers were compared with published measurements on 249 pairs, whatever face was measured and with a pair's two barriers related by its measured gap, and were 0.45 eV off for electrons and 0.53 for holes (root mean square), with the largest misses on wide gaps. Their differences between two substrates under one metal beat predicting none, though for electrons only narrowly without the gaps of over 5 eV, but those between two metals on one substrate didn't: they were 0.44 eV off against 0.38, though 70% of those measured at 0.2 eV or more had the right sign. The works were compared with those of 62 pairs, mostly from liquid drops on ceramics or glass and then raised by 28% (the median by which the solid metals' calculated surface energies exceed their liquids' measured surface tensions), and were 0.76 J/m² too high on average, most of all on nitrides, SiC and diamond, and their differences were worse than predicting none (1.04 against 0.54 J/m²). The dipole is unchecked. Where two metals' barriers were calculated to differ by 0.65 eV or more, the measured difference was typically a third of that, so a ranking of metals is the calculation's, and may not hold in real contacts. The 25 electron barriers that were calculated at 0.6 eV or less, with 1.5 eV or more for holes, were 0.5 eV too low on average. About a fifth of the library was added after this comparison: most of its magnets, ordered alloys and semimetals, every crystal of over 24 atoms, and those with Pr, Nd or a noble gas. Eleven electron barriers with those metals, seven of them Cr's, were then 0.77 eV off, or 0.43 without Cr on BN, which was 2.2 eV too low. Three more were stopped unfinished.", "properties": {"electron barrier": {"bar": "missed, with an error in a change of substrate of 0.63 eV, against a bar of 0.40 and 1.31 for predicting no change", "least_change_taken_as_resolved": "0.65 eV"}, "hole barrier": {"bar": "missed, with an error in a change of substrate of 0.80 eV, against a bar of 0.40 and 1.71 for predicting no change", "least_change_taken_as_resolved": "0.8 eV"}}, "failed": {"a barrier's change between two metals on one substrate": "an error of 0.44 eV, against a bar of 0.40 and 0.38 for predicting no change", "work of separation": "an error in a change of 1.04 J/m², against a bar of 0.45 and 0.54 for predicting no change"}}, "known_limit": "Against measurements of liquid metals on crystals with a gap, this method's works of separation did worse than predicting no change. They are those of ideal, clean faces, and can be many times the measured ones, above all on diamond, SiC and nitrides.", "warnings": ["Nothing tests how far the two crystals would react in time, or whether this interface could be grown. Other faces, endings or oxygen contents can give very different values."], "caution": "Some of these results are doubtful; see the notes after them.", "substrate": {"formula": "ZnO", "space_group": "P6_3mc", "lattice_lengths_A": [3.232, 3.232, 5.202], "face": "(10-10)", "cells_in_the_ending": 1, "outer_planes_before_relaxing": "ZnO, ZnO at 0.9 Å, ZnO at 2.8 Å", "on_the_relaxed_bare_face": "each element's outermost atom lies at a depth of 0.0 Å for O and 0.3 Å for Zn", "hse06_gap_eV": 2.52, "r2scan_rvv10_gap_without_spin_orbit_coupling_eV": 1.19, "spin_orbit_coupling_included": true, "bare_ionisation_energy_eV": 7.07, "bare_electron_affinity_eV": 4.55}, "film": {"formula": "CoSi", "space_group": "P2_13", "lattice_lengths_A": [4.376, 4.376, 4.376], "face": "(111)", "cells_in_the_ending": 1, "outer_planes_before_relaxing": "Si, Co₃ at 0.8 Å, Si₃ at 1.6 Å, CoSi at 2.4 Å", "on_the_relaxed_bare_face": "each element's outermost atom lies at a depth of 0.0 Å for Si and 0.8 Å for Co", "note": "The lattice lengths are the unstrained crystal's, and the bare levels the strained film's.", "bare_work_function_eV": 5.09}, "fit": "1 cell of CoSi(111) on 2 of ZnO(10-10), with [1-10] along [1-21-3], in 33.6 Å² and 104 atoms; the film is strained by +4.5% and −2.9% in the plane and −0.4% along its normal", "values": {"electron_barrier_eV": 0.22, "hole_barrier_eV": 2.3, "work_of_separation_J_per_m2": 2.34, "shortest_distance_across_A": 1.66, "interface_dipole_eV": 0.31}, "standard_errors": {"electron_barrier_eV": 0.2, "hole_barrier_eV": 0.2, "interface_dipole_eV": 0.2}, "definitions": {"electron_barrier_eV": "The substrate's conduction edge less the Fermi level.", "hole_barrier_eV": "The Fermi level less the substrate's valence edge.", "work_of_separation_J_per_m2": "The energy to part the interface into two relaxed slabs, with the film still strained.", "shortest_distance_across_A": "The shortest distance between an atom of the substrate and one of the film.", "interface_dipole_eV": "How far joining raises the film's levels against the substrate's, from where a common vacuum level puts them.", "standard_errors": "Rough allowances for tied endings, a field in a slab, charge in r²SCAN's bands or a semimetal's gap on the k-mesh. They aren't statistical, and leave out the method's own error."}, "search": ["the learned potential PET-MAD, with D3's dispersion, relaxed 32 placings of 2 pairs of endings, and has a work of separation of 2.41 J/m² for this one", "ZnO ends, before relaxing and in one cell of its face, in ZnO, ZnO at 0.9 Å, ZnO at 2.8 Å", "CoSi ends, before relaxing and in one cell of its face, in Si, Co₃ at 0.8 Å, Si₃ at 1.6 Å, CoSi at 2.4 Å", "CoSi is chiral, and the search may have laid it in either hand"], "other_endings": ["in the same DFT with CoSi ending in Co₃, Si₃ at 0.8 Å, CoSi at 1.6 Å, Co₃ at 2.5 Å, which ranks 0.37 J/m² behind: electron barrier 0.02 eV, hole barrier 2.50 eV, dipole +0.32 eV and work of separation 2.09 J/m², with a bare work function of 4.89 eV for CoSi and Co–O nearest across (its joined cell's furthest atom, of Zn, moved 0.39 Å; less sure, for charge in r²SCAN's own bands)"], "bonding": "shortest distance across 1.66 Å (Si–O, the film's atom first); contacts within 1.17 times their covalent radii and 0.7 Å of both atoms' shortest: Si–O 3.0 per nm² at 1.66 Å, Co–O 3.0 per nm² at 2.04 Å, Co–Zn 8.9 per nm² at 2.40–2.67 Å", "structure": {"cell_A": [[3.232, 5.202, 0.0], [-3.232, 5.202, 0.0], [0.0, 0.0, 48.0]], "symbols": "Zn O Zn O Zn O Zn O Zn O Zn O Zn O Zn O Zn O Zn O Zn O Zn O Zn O Zn O Zn O Zn O Zn O Zn O Zn O Zn O Zn O Zn O Zn O Zn O Zn O Zn O Zn O Zn O Zn O Zn O Zn O Zn O Co Si Si Si Co Co Co Si Co Si Si Si Co Co Co Si Co Si Si Si Co Co Co Si Co Si Si Si Co Co Co Si Co Si Si Si Co Co Co Si", "substrate_atoms": 64, "positions_from_the_learned_potential_A": [[-1.62, 5.03, 7.36], [1.61, 3.22, 7.04], [-0.0, 7.81, 7.84], [-0.01, 5.85, 7.97], [-0.0, 5.19, 9.87], [-0.0, 8.44, 9.8], [1.62, 2.62, 10.72], [-1.62, 5.85, 10.75], [-1.62, 5.2, 12.6], [1.62, 3.23, 12.6], [-0.0, 7.8, 13.54], [-0.0, 5.83, 13.54], [-0.0, 5.2, 15.4], [-0.0, 8.43, 15.4], [1.62, 2.6, 16.33], [-1.62, 5.83, 16.33], [-1.62, 5.2, 18.2], [1.62, 3.23, 18.2], [-0.0, 7.8, 19.13], [-0.0, 5.83, 19.13], [-0.0, 5.2, 21.0], [-0.0, 8.43, 21.0], [1.62, 2.6, 21.93], [-1.62, 5.83, 21.93], [-1.62, 5.2, 23.79], [1.61, 3.21, 23.81], [-0.01, 2.56, 24.71], [-0.01, 0.59, 24.75], [0.18, 5.15, 26.44], [-0.07, 8.43, 26.64], [1.57, 2.72, 27.66], [-1.51, 5.78, 27.29], [1.61, 5.03, 7.36], [-1.62, 3.22, 7.04], [-0.0, 2.61, 7.84], [-0.01, 0.64, 7.97], [-0.0, 10.4, 9.87], [-0.0, 3.23, 9.8], [-1.62, 2.62, 10.72], [1.61, 5.85, 10.75], [1.62, 5.2, 12.6], [-1.62, 3.23, 12.6], [-0.0, 2.6, 13.54], [-0.0, 0.63, 13.54], [-0.0, 0.0, 15.4], [-0.0, 3.23, 15.4], [-1.62, 2.6, 16.33], [1.62, 5.83, 16.33], [1.62, 5.2, 18.2], [-1.62, 3.23, 18.2], [-0.0, 2.6, 19.13], [-0.0, 0.63, 19.13], [-0.0, 0.0, 21.0], [-0.0, 3.23, 21.0], [-1.62, 2.6, 21.93], [1.62, 5.83, 21.93], [1.64, 5.18, 23.76], [-1.63, 3.22, 23.81], [-0.01, 7.82, 24.77], [0.02, 5.84, 24.66], [3.14, 5.19, 26.61], [0.01, 3.21, 26.56], [-1.6, 2.69, 27.64], [1.57, 5.87, 27.58], [-1.14, 2.1, 40.96], [-0.05, 6.83, 40.44], [-2.86, 5.78, 40.47], [-0.47, 4.11, 40.44], [1.21, 2.56, 39.66], [0.51, 8.93, 39.64], [1.39, 5.18, 39.65], [-1.11, 2.08, 38.83], [-1.14, 5.55, 38.61], [3.11, 5.02, 37.94], [0.48, 4.03, 37.94], [-0.53, 7.63, 37.95], [1.17, 6.05, 37.13], [0.5, 1.94, 37.15], [-1.8, 3.45, 37.16], [-1.1, 5.55, 36.36], [2.09, 3.81, 36.11], [-0.12, 3.28, 35.42], [0.47, 7.51, 35.43], [2.71, 5.88, 35.41], [-2.06, 4.31, 34.65], [0.51, 5.4, 34.66], [-1.81, 6.93, 34.67], [2.12, 3.82, 33.84], [-1.14, 2.07, 33.63], [-0.11, 6.76, 32.91], [-2.75, 5.79, 32.91], [-0.52, 4.13, 32.89], [1.23, 2.58, 32.17], [0.5, 8.9, 32.2], [1.39, 5.18, 32.15], [-1.12, 2.03, 31.36], [-1.12, 5.57, 31.19], [3.07, 4.99, 30.37], [0.46, 4.06, 30.27], [-0.53, 7.58, 30.22], [1.19, 6.01, 29.56], [0.52, 1.92, 29.81], [-1.82, 3.48, 29.87], [-1.37, 5.42, 28.91]], "relaxed_positions_A": [[-1.62, 5.03, 7.36], [1.61, 3.22, 7.04], [-0.0, 7.81, 7.84], [-0.01, 5.85, 7.97], [-0.0, 5.19, 9.87], [-0.0, 8.44, 9.8], [1.62, 2.62, 10.72], [-1.62, 5.85, 10.75], [-1.62, 5.2, 12.6], [1.62, 3.23, 12.6], [0.0, 7.8, 13.54], [0.0, 5.83, 13.54], [0.0, 5.2, 15.4], [0.0, 8.43, 15.4], [1.62, 2.6, 16.33], [-1.62, 5.83, 16.33], [-1.62, 5.2, 18.2], [1.62, 3.23, 18.2], [0.0, 7.8, 19.13], [0.0, 5.83, 19.13], [0.0, 5.2, 21.0], [0.0, 8.43, 21.0], [1.62, 2.6, 21.93], [-1.62, 5.83, 21.93], [-1.62, 5.19, 23.79], [1.61, 3.2, 23.8], [-0.01, 2.55, 24.71], [-0.01, 0.58, 24.75], [0.18, 5.13, 26.42], [-0.06, 8.42, 26.65], [1.56, 2.72, 27.68], [-1.49, 5.77, 27.29], [1.61, 5.03, 7.36], [-1.62, 3.22, 7.04], [-0.0, 2.61, 7.84], [-0.01, 0.64, 7.97], [-0.0, 10.4, 9.87], [-0.0, 3.23, 9.8], [-1.62, 2.62, 10.72], [1.61, 5.85, 10.75], [1.62, 5.2, 12.6], [-1.62, 3.23, 12.6], [0.0, 2.6, 13.54], [0.0, 0.63, 13.54], [0.0, 0.0, 15.4], [0.0, 3.23, 15.4], [-1.62, 2.6, 16.33], [1.62, 5.83, 16.33], [1.62, 5.2, 18.2], [-1.62, 3.23, 18.2], [0.0, 2.6, 19.13], [0.0, 0.63, 19.13], [0.0, 0.0, 21.0], [0.0, 3.23, 21.0], [-1.62, 2.6, 21.93], [1.62, 5.83, 21.93], [1.64, 5.17, 23.76], [-1.63, 3.21, 23.81], [-0.01, 7.81, 24.78], [0.02, 5.84, 24.65], [3.15, 5.18, 26.63], [0.01, 3.19, 26.56], [-1.59, 2.67, 27.66], [1.57, 5.86, 27.56], [-1.14, 2.12, 41.0], [-0.06, 6.85, 40.48], [-2.86, 5.8, 40.51], [-0.47, 4.14, 40.48], [1.21, 2.58, 39.71], [0.51, 8.95, 39.68], [1.39, 5.2, 39.69], [-1.11, 2.11, 38.88], [-1.14, 5.57, 38.66], [3.11, 5.04, 37.98], [0.48, 4.06, 37.99], [-0.53, 7.66, 37.99], [1.17, 6.07, 37.17], [0.5, 1.96, 37.19], [-1.81, 3.48, 37.21], [-1.11, 5.57, 36.4], [2.08, 3.83, 36.15], [-0.12, 3.3, 35.47], [0.46, 7.53, 35.48], [2.71, 5.9, 35.46], [-2.07, 4.33, 34.7], [0.5, 5.42, 34.7], [-1.81, 6.95, 34.72], [2.11, 3.85, 33.87], [-1.15, 2.09, 33.66], [-0.1, 6.78, 32.95], [-2.77, 5.82, 32.95], [-0.52, 4.14, 32.93], [1.25, 2.59, 32.18], [0.51, 8.93, 32.22], [1.39, 5.19, 32.15], [-1.12, 2.05, 31.38], [-1.16, 5.58, 31.21], [3.06, 5.04, 30.4], [0.44, 4.1, 30.27], [-0.52, 7.59, 30.24], [1.16, 6.04, 29.55], [0.53, 1.96, 29.83], [-1.83, 3.52, 29.89], [-1.37, 5.47, 28.92]], "largest_force_eV_per_A": 0.02}, "notes_on_the_results": {"warnings": ["The Fermi level has reached r²SCAN's own conduction band, whose carriers hold it back, so the barriers are less sure. The edges are read just behind the relaxed atoms."]}, "run_times": ["structure search with the learned potential PET-MAD and D3 (104 atoms): 180 s on 16 vCPUs (Intel Xeon).", "r²SCAN+rVV10 potentials and edges of a bulk crystal in our DFT code (4 atoms): 4 s on 16 vCPUs (AMD EPYC).", "HSE06 band edges of a bulk crystal in our DFT code (4 atoms): 13 s on 16 vCPUs (Intel Xeon).", "r²SCAN+rVV10 relaxation of a slab in our DFT code, 5 runs (40 to 104 atoms): 71 to 538 s each on 16 vCPUs (Intel Xeon).", "r²SCAN+rVV10 single point of a slab in our DFT code, 5 runs (40 to 104 atoms): 38 to 584 s each on 16 vCPUs (Intel Xeon)."]}